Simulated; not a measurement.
{"formula": "FrSbO(OH)4", "space_group": "P-1", "property": "effective masses", "method": {"name": "r²SCAN without spin–orbit coupling or phonons, as the bare bands' conductivity masses, averaged over each edge's carriers at 300 K", "program": "The DFT code and BoltzTraP2 26.3.1"}, "notes": ["A carrier's mass is the harmonic mean over directions.", "The distance to the next band is the least at one k-point, among the states within 0.1 eV of the edge.", "A density-of-states mass gives the effective density of states at 300 K, and can lie under the conductivity mass where a band isn't parabolic.", "Spin–orbit coupling on its heavy atoms can change the masses markedly.", "Values are capped at 50 mₑ. A heavier mass is only rough, and the interpolation's noise can make it far too light.", "Coordinates of k are in the reciprocal axes of the conventional cell.", "The remaining notes are on the crystal's structure and ground state.", "Nearly all the compounds of Fr from which the hull is built are copies of like elements' compounds, so a missing competing phase is likelier than usual.", "The gap in r²SCAN is typically 20 to 30% too narrow, by our tests."], "caution": "Some of these results are doubtful; see the notes after them.", "structure": {"cell": {"a": 6.631, "b": 6.649, "c": 7.553, "alpha": 88.82, "beta": 109.73, "gamma": 113.04}, "sites": [["Fr", "2i", 0.1661, 0.0062, 0.2897], ["Sb", "2i", 0.4579, 0.6271, 0.139], ["O", "2i", 0.2196, 0.5472, 0.261], ["O", "2i", 0.2511, 0.7261, 0.9303], ["O", "2i", 0.3196, 0.3259, 0.9973], ["O", "2i", 0.3382, 0.4614, 0.6363], ["O", "2i", 0.3757, 0.0698, 0.7296], ["H", "2i", 0.0873, 0.6189, 0.8749], ["H", "2i", 0.2836, 0.5514, 0.6909], ["H", "2i", 0.2785, 0.5162, 0.3917], ["H", "2i", 0.3465, 0.9579, 0.8159]], "relaxed_in": "r²SCAN", "starting_structure": "a guess, made by putting other elements into another crystal's structure, with its cell estimated from like compounds, by learned potentials and a fit to DFT's volumes"}, "values": {"electron_mass_mₑ": 0.45, "electron_masses_by_direction_mₑ": {"at 21° from [01−1]": 0.41, "at 13° from [1−1−1]": 0.46, "at 17° from [110]": 0.49}, "electron_density_of_states_mass_mₑ": 0.44, "effective_density_of_conduction_states_at_300_K_per_cm3": 7.4e+18, "conduction_bottom_at": "Γ", "distance_to_the_next_conduction_band_eV": 2.25, "hole_mass_mₑ": 18, "hole_masses_by_direction_mₑ": {"at 14° from the normal to the ab plane": 11, "at 7° from [110]": 18, "at 14° from [1−10]": "over 50"}, "hole_density_of_states_mass_mₑ": 15, "effective_density_of_valence_states_at_300_K_per_cm3": 1.4e+21, "valence_top_at": "zone-boundary point k = (0.5, 0, −0.5)", "distance_to_the_next_valence_band_eV": 0.0}, "ground_state": {"method": "r²SCAN", "program": "dft", "energy_above_hull_meV_per_atom": 0, "magnetic_order": "none"}, "notes_on_the_results": {"notes": ["Holes, whose edge lies at the zone-boundary point k = (0.5, 0, −0.5): 10.7 mₑ at 14° from the normal to the ab plane, 17.6 at 7° from [110] and 77 at 14° from [1−10], with a harmonic mean of 18.3. Their density-of-states mass, with all bands and valleys, is 14.8 mₑ. At the edge's own wavevector, the next band lies 0.08 eV lower. Among the states within 0.1 eV of the edge, that vertical distance falls to zero.", "HSE06 puts the valence top at zone-boundary point k = (0, 0.5, 0), so the holes' masses may differ from these."], "on_the_method": {"known_error": "We have no test on bands as narrow as its holes', whose masses depend strongly on the functional, and whose real carriers often hop as small polarons, while in our tests the electrons' masses of 12 semiconductors were 8% off HSE06's."}}, "run_times": {"this_property": ["r²SCAN single point with band energies, 5 runs (22 atoms, 48 k-points): from 17 s (bands at 106 k-points) to 52 s (bands at 237 k-points) on 16 vCPUs, summing to 2.4 min.", "BoltzTraP2, band interpolation and Boltzmann transport (22 atoms, 6 bands, 583 irreducible k-points): 9 s on 4 vCPUs (AMD EPYC).", "Together these used 40 vCPU-minutes."]}}